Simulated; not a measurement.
{"material": "P4₂/mnm SnO₂(100) on P4₂/nmc ZrO₂(001)", "family": "junctions of semiconductors and insulators", "design": {"substrate": "ZrO2 P4_2/nmc", "film": "SnO2", "fit": 1}, "method": "One abrupt interface between two stoichiometric slabs in vacuum, at 0 K, with the film strained to the substrate. Indices are on the axes of each space group's standard setting. Each crystal was relaxed beforehand in r²SCAN+rVV10 in VASP. The learned potential PET-MAD ranked its faces and endings, and with D3 chose the arrangement, and but for magnetic metals and some other magnets set the film's thinning and inner displacements and each slab's far face, which DFT holds as they are. r²SCAN+rVV10 in our DFT code (PAW, 480 eV, dipole correction) relaxed up to 6 Å on each side of the interface, and the same atoms of each slab alone, for up to three pairs of endings. The values are those of the pair with the highest work of separation less the cost of its two cuts, which is the potential's less what the bare slabs gain in DFT. Band edges are those of the unstrained bulk crystals in HSE06, plus any spin–orbit shift from r²SCAN in VASP, lined up by the atoms' potentials in each slab's middle, and followed to the interface along any field there.", "check_against_measurements": {"summary": "The valence offsets were compared with published measurements on 103 pairs, whatever face was measured, and the conduction offsets on 40, many of them derived from measured gaps. They were 0.91 and 0.93 eV off (root mean square). Half of the valence offsets were within 0.38 eV, but 19 missed by over 1 eV, and the worst by 3.9 eV. Sorted afterwards, those with a face that is said to be made neutral by a partly filled plane, or with a warning of a field, did no better than predicting no change, and those with a gap of over 6 eV were about 1.2 eV off. The work and the dipole are unchecked. About a fifth of the library was added after this comparison: most of its magnets, ordered alloys and semimetals, every crystal of over 24 atoms, and those with Pr, Nd or a noble gas.", "properties": {"valence offset": {"bar": "missed, with a mean error in a change of 0.92 eV, against a bar of 0.35 and 1.76 for predicting no change", "least_change_taken_as_resolved": "0.95 eV"}, "conduction offset": {"bar": "missed, with a mean error in a change of 0.70 eV, against a bar of 0.35 and 1.42 for predicting no change", "least_change_taken_as_resolved": "0.95 eV"}}}, "warnings": ["Nothing tests how far the two crystals would react in time, or whether this interface could be grown. Other faces, endings or oxygen contents can give very different values."], "caution": "Some of these results are doubtful; see the notes after them.", "substrate": {"formula": "ZrO2", "space_group": "P4_2/nmc", "lattice_lengths_A": [3.596, 3.596, 5.201], "face": "(001)", "cells_in_the_ending": 1, "outer_planes_before_relaxing": "O, Zr at 1.0 Å, O at 2.1 Å, O at 2.6 Å", "on_the_relaxed_bare_face": "each element's outermost atom lies at a depth of 0.0 Å for O and 0.9 Å for Zr", "hse06_gap_eV": 5.69, "r2scan_rvv10_gap_without_spin_orbit_coupling_eV": 4.58, "spin_orbit_coupling_included": true, "bare_ionisation_energy_eV": 8.89, "bare_electron_affinity_eV": 3.2}, "film": {"formula": "SnO2", "space_group": "P4_2/mnm", "lattice_lengths_A": [4.752, 4.752, 3.205], "face": "(100)", "cells_in_the_ending": 1, "outer_planes_before_relaxing": "O, Sn at 0.9 Å, O at 1.8 Å, O at 2.4 Å", "on_the_relaxed_bare_face": "each element's outermost atom lies at a depth of 0.0 Å for O and 1.0 Å for Sn", "note": "The lattice lengths are the unstrained crystal's, and the bare levels the strained film's.", "hse06_gap_eV": 2.85, "r2scan_rvv10_gap_without_spin_orbit_coupling_eV": 1.75, "spin_orbit_coupling_included": true, "bare_ionisation_energy_eV": 9.31, "bare_electron_affinity_eV": 6.46}, "fit": "5 cells of SnO₂(100) on 6 of ZrO₂(001), with [012] along [120], in 77.6 Å² and 246 atoms; the film is strained by +1.5% and +0.4% in the plane and −1.1% along its normal", "values": {"valence_offset_eV": 0.25, "conduction_offset_eV": -2.59, "work_of_separation_J_per_m2": 1.94, "shortest_distance_across_A": 2.0, "interface_dipole_eV": 0.67, "alignment": "straddling (type I), with the lower conduction edge in SnO₂ and the higher valence edge in SnO₂"}, "standard_errors": {}, "definitions": {"valence_offset_eV": "The film's valence edge less the substrate's.", "conduction_offset_eV": "The film's conduction edge less the substrate's.", "work_of_separation_J_per_m2": "The energy to part the interface into two relaxed slabs, with the film still strained.", "shortest_distance_across_A": "The shortest distance between an atom of the substrate and one of the film.", "interface_dipole_eV": "How far joining raises the film's levels against the substrate's, from where a common vacuum level puts them."}, "search": ["the learned potential PET-MAD, with D3's dispersion, relaxed 32 placings, and has a work of separation of 1.83 J/m² for this one", "ZrO₂ ends, before relaxing and in one cell of its face, in O, Zr at 1.0 Å, O at 2.1 Å, O at 2.6 Å", "SnO₂ ends, before relaxing and in one cell of its face, in O, Sn at 0.9 Å, O at 1.8 Å, O at 2.4 Å"], "other_endings": [], "bonding": "shortest distance across 2.00 Å (Sn–O, the film's atom first); contacts within 1.17 times their covalent radii and 0.7 Å of both atoms' shortest: Sn–O 7.7 per nm² at 2.00–2.22 Å, O–Zr 7.7 per nm² at 2.06–2.47 Å", "structure": {"cell_A": [[3.596, 7.192, 0.0], [-7.192, 7.192, 0.0], [0.0, 0.0, 50.4]], "symbols": "O Zr O O Zr O O Zr O O Zr O O Zr O O Zr O O Zr O O Zr O O Zr O O Zr O O Zr O O Zr O O Zr O O Zr O O Zr O O Zr O O Zr O O Zr O O Zr O O Zr O O Zr O O Zr O O Zr O O Zr O O Zr O O Zr O O Zr O O Zr O O Zr O O Zr O O Zr O O Zr O O Zr O O Zr O O Zr O O Zr O O Zr O O Zr O O Zr O O Zr O O Zr O O Zr O O Sn O O Sn O O Sn O O Sn O O Sn O O Sn O O Sn O O Sn O O Sn O O Sn O O Sn O O Sn O O Sn O O Sn O O Sn O O Sn O O Sn O O Sn O O Sn O O Sn O O Sn O O Sn O O Sn O O Sn O O Sn O O Sn O O Sn O O Sn O O Sn O O Sn O O Sn O O Sn O O Sn O O Sn O O Sn O O Sn O O Sn O O Sn O O Sn O O Sn O", "substrate_atoms": 126, "positions_from_the_learned_potential_A": [[-1.82, 3.6, 6.78], [-1.81, 5.4, 7.72], [-3.61, 5.4, 8.66], [-1.81, 3.6, 9.39], [-0.02, 10.79, 10.36], [-3.6, 5.4, 11.37], [-1.8, 3.6, 11.97], [-1.8, 5.39, 12.98], [-3.6, 5.39, 14.02], [-1.8, 3.6, 14.54], [-3.6, 3.6, 15.58], [-3.6, 5.39, 16.62], [-1.8, 3.6, 17.14], [-1.8, 5.39, 18.18], [-3.62, 5.44, 19.2], [-1.87, 3.59, 19.78], [-0.02, 10.77, 20.87], [-3.82, 5.48, 21.75], [-2.36, 3.56, 22.68], [-1.71, 5.41, 23.31], [-3.43, 6.45, 24.3], [-1.82, 7.2, 6.78], [-1.81, 9.0, 7.72], [-3.61, 9.0, 8.66], [-1.81, 7.2, 9.39], [-3.61, 7.19, 10.36], [-3.6, 8.99, 11.37], [-1.8, 7.19, 11.97], [-1.8, 8.99, 12.98], [-3.6, 8.99, 14.02], [-1.8, 7.19, 14.54], [-3.6, 7.19, 15.58], [-3.6, 8.99, 16.62], [-1.8, 7.19, 17.14], [-1.8, 8.99, 18.18], [-3.58, 8.96, 19.25], [-1.8, 7.18, 19.68], [-3.54, 7.26, 20.76], [-3.75, 9.03, 21.96], [-1.94, 7.25, 22.29], [-2.12, 8.96, 23.45], [1.77, 3.57, 24.64], [-1.82, 10.8, 6.78], [-1.81, 12.59, 7.72], [-3.61, 12.6, 8.66], [-1.81, 10.8, 9.39], [-3.61, 10.79, 10.36], [-3.6, 12.59, 11.37], [-1.8, 10.79, 11.97], [-1.8, 12.59, 12.98], [-3.6, 12.59, 14.02], [-1.8, 10.79, 14.54], [-3.6, 10.79, 15.58], [-3.6, 12.59, 16.62], [-1.8, 10.79, 17.14], [-1.8, 12.59, 18.18], [-3.59, 12.66, 19.26], [-1.83, 10.79, 19.83], [-3.62, 10.77, 20.86], [-3.56, 12.52, 21.92], [-1.81, 10.74, 22.55], [-5.14, 5.52, 23.43], [-3.16, 12.39, 24.64], [-5.41, 7.2, 6.78], [-5.41, 9.0, 7.72], [-0.02, 1.81, 8.66], [-5.41, 7.2, 9.39], [3.58, 7.19, 10.36], [-0.01, 1.8, 11.37], [-5.4, 7.19, 11.97], [-5.39, 8.99, 12.98], [0.0, 1.8, 14.02], [-5.39, 7.19, 14.54], [0.0, 0.0, 15.58], [0.0, 1.8, 16.62], [-5.39, 7.19, 17.14], [-5.39, 8.99, 18.18], [-0.0, 1.86, 19.2], [-5.42, 7.28, 19.86], [3.55, 7.15, 20.86], [-0.32, 1.9, 21.78], [-5.79, 7.34, 22.61], [-6.13, 9.23, 23.38], [-0.75, 2.25, 24.4], [1.78, 3.6, 6.78], [1.78, 5.4, 7.72], [-0.02, 5.4, 8.66], [1.78, 3.6, 9.39], [-0.02, 3.6, 10.36], [-0.01, 5.4, 11.37], [1.8, 3.6, 11.97], [1.8, 5.39, 12.98], [0.0, 5.39, 14.02], [-5.39, 10.79, 14.54], [0.0, 3.6, 15.58], [0.0, 5.39, 16.62], [-5.39, 10.79, 17.14], [1.8, 5.39, 18.18], [0.02, 5.35, 19.16], [-5.32, 10.79, 19.66], [0.06, 3.6, 20.64], [-0.54, 5.31, 21.55], [1.56, 3.74, 22.18], [2.16, 5.32, 23.61], [0.23, 5.79, 23.89], [1.78, 7.2, 6.78], [1.78, 9.0, 7.72], [-0.02, 9.0, 8.66], [1.78, 7.2, 9.39], [-0.02, 7.19, 10.36], [-0.01, 8.99, 11.37], [1.8, 7.19, 11.97], [1.8, 8.99, 12.98], [0.0, 8.99, 14.02], [1.8, 7.19, 14.54], [0.0, 7.19, 15.58], [0.0, 8.99, 16.62], [1.8, 7.19, 17.14], [1.8, 8.99, 18.18], [-0.02, 8.99, 19.2], [1.78, 7.19, 19.71], [-0.02, 7.12, 20.74], [-0.11, 8.9, 21.76], [1.75, 7.05, 22.24], [1.28, 8.72, 23.35], [-0.44, 8.35, 24.47], [-3.72, 7.01, 43.62], [-5.41, 6.81, 42.59], [-4.47, 8.52, 41.72], [-4.79, 5.57, 41.11], [-2.92, 5.43, 40.21], [-6.1, 8.2, 39.3], [-3.59, 6.76, 38.79], [-5.44, 6.86, 37.87], [-4.41, 8.41, 36.95], [-4.77, 5.53, 36.45], [-2.92, 5.43, 35.52], [-6.1, 8.2, 34.6], [-3.59, 6.76, 34.1], [-5.44, 6.86, 33.17], [-4.41, 8.41, 32.25], [-4.77, 5.53, 31.75], [-2.92, 5.43, 30.82], [-6.11, 8.21, 29.92], [-3.56, 6.74, 29.39], [-5.45, 6.85, 28.57], [-4.37, 8.36, 27.64], [-4.89, 5.58, 27.1], [-3.09, 5.53, 26.21], [-5.9, 8.17, 25.25], [1.32, 4.14, 43.62], [-0.38, 3.94, 42.59], [0.57, 5.64, 41.72], [0.24, 2.69, 41.11], [-5.08, 9.74, 40.21], [-1.07, 5.32, 39.3], [1.45, 3.88, 38.79], [-0.4, 3.99, 37.87], [0.62, 5.54, 36.95], [0.26, 2.66, 36.45], [-5.08, 9.74, 35.52], [-1.07, 5.32, 34.6], [1.45, 3.88, 34.1], [-0.4, 3.99, 33.17], [0.62, 5.54, 32.25], [0.26, 2.66, 31.75], [-5.08, 9.74, 30.82], [-1.07, 5.35, 29.87], [1.41, 3.91, 29.4], [-0.44, 4.03, 28.43], [0.65, 5.52, 27.41], [0.31, 2.66, 27.1], [-4.99, 9.67, 26.26], [-1.37, 5.16, 25.35], [-0.84, 8.45, 43.62], [-2.54, 8.25, 42.59], [-1.59, 9.96, 41.72], [-1.91, 7.01, 41.11], [-0.05, 6.87, 40.21], [-3.23, 9.63, 39.3], [-0.71, 8.2, 38.79], [-2.56, 8.3, 37.87], [-1.53, 9.85, 36.95], [-1.89, 6.97, 36.45], [-0.04, 6.86, 35.52], [-3.23, 9.63, 34.6], [-0.71, 8.2, 34.1], [-2.56, 8.3, 33.17], [-1.53, 9.85, 32.25], [-1.89, 6.97, 31.75], [-0.04, 6.86, 30.82], [-3.23, 9.63, 29.9], [-0.68, 8.2, 29.4], [-2.51, 8.29, 28.49], [-1.52, 9.87, 27.56], [-1.89, 7.07, 26.96], [-0.03, 6.78, 25.89], [-3.11, 9.52, 25.17], [-3.0, 12.77, 43.62], [2.5, 5.38, 42.59], [3.45, 7.08, 41.72], [-4.07, 11.32, 41.11], [-2.2, 11.18, 40.21], [1.81, 6.76, 39.3], [-2.87, 12.51, 38.79], [2.47, 5.43, 37.87], [-3.69, 14.17, 36.95], [-4.05, 11.29, 36.45], [-2.2, 11.18, 35.52], [1.81, 6.76, 34.6], [-2.87, 12.51, 34.1], [2.47, 5.43, 33.17], [-3.69, 14.17, 32.25], [-4.05, 11.29, 31.75], [-2.2, 11.18, 30.82], [1.79, 6.78, 29.89], [-2.91, 12.53, 29.45], [2.44, 5.44, 28.49], [-3.68, 14.14, 27.58], [-4.04, 11.23, 27.15], [-2.28, 11.18, 26.17], [1.94, 7.04, 24.98], [-1.56, 2.7, 43.62], [0.34, 9.69, 42.59], [-2.31, 4.2, 41.72], [0.96, 8.44, 41.11], [-0.77, 1.11, 40.21], [-0.35, 11.07, 39.3], [-1.43, 2.45, 38.79], [0.32, 9.74, 37.87], [-2.25, 4.1, 36.95], [0.98, 8.41, 36.45], [-0.76, 1.11, 35.52], [-0.35, 11.07, 34.6], [-1.43, 2.44, 34.1], [0.32, 9.74, 33.17], [-2.25, 4.1, 32.25], [0.98, 8.41, 31.75], [-0.76, 1.11, 30.82], [-0.35, 11.07, 29.9], [-1.41, 2.44, 29.38], [0.34, 9.71, 28.44], [-2.33, 4.12, 27.59], [1.02, 8.41, 26.95], [-0.63, 1.11, 26.18], [-0.66, 11.36, 25.02]], "relaxed_positions_A": [[-1.82, 3.6, 6.78], [-1.81, 5.4, 7.72], [-3.61, 5.4, 8.66], [-1.81, 3.6, 9.39], [-0.02, 10.79, 10.36], [-3.6, 5.4, 11.37], [-1.8, 3.6, 11.97], [-1.8, 5.39, 12.98], [-3.6, 5.39, 14.02], [-1.8, 3.6, 14.54], [-3.6, 3.6, 15.58], [-3.6, 5.39, 16.62], [-1.8, 3.6, 17.14], [-1.8, 5.39, 18.18], [-3.62, 5.42, 19.21], [-1.86, 3.58, 19.78], [-0.02, 10.77, 20.86], [-3.79, 5.47, 21.77], [-2.34, 3.56, 22.68], [-1.71, 5.4, 23.29], [-3.43, 6.46, 24.29], [-1.82, 7.2, 6.78], [-1.81, 9.0, 7.72], [-3.61, 9.0, 8.66], [-1.81, 7.2, 9.39], [-3.61, 7.19, 10.36], [-3.6, 8.99, 11.37], [-1.8, 7.19, 11.97], [-1.8, 8.99, 12.98], [-3.6, 8.99, 14.02], [-1.8, 7.19, 14.54], [-3.6, 7.19, 15.58], [-3.6, 8.99, 16.62], [-1.8, 7.19, 17.14], [-1.8, 8.99, 18.18], [-3.58, 8.96, 19.27], [-1.81, 7.17, 19.68], [-3.55, 7.26, 20.76], [-3.77, 9.03, 21.98], [-1.93, 7.25, 22.28], [-2.11, 8.96, 23.45], [1.77, 3.57, 24.63], [-1.82, 10.8, 6.78], [-1.81, 12.59, 7.72], [-3.61, 12.6, 8.66], [-1.81, 10.8, 9.39], [-3.61, 10.79, 10.36], [-3.6, 12.59, 11.37], [-1.8, 10.79, 11.97], [-1.8, 12.59, 12.98], [-3.6, 12.59, 14.02], [-1.8, 10.79, 14.54], [-3.6, 10.79, 15.58], [-3.6, 12.59, 16.62], [-1.8, 10.79, 17.14], [-1.8, 12.59, 18.18], [-3.59, 12.64, 19.27], [-1.84, 10.78, 19.82], [-3.62, 10.78, 20.85], [-3.55, 12.52, 21.93], [-1.8, 10.73, 22.54], [-5.13, 5.52, 23.42], [-3.15, 12.39, 24.63], [-5.41, 7.2, 6.78], [-5.41, 9.0, 7.72], [-0.02, 1.81, 8.66], [-5.41, 7.2, 9.39], [3.58, 7.19, 10.36], [-0.01, 1.8, 11.37], [-5.4, 7.19, 11.97], [-5.39, 8.99, 12.98], [0.0, 1.8, 14.02], [-5.39, 7.19, 14.54], [0.0, 0.0, 15.58], [0.0, 1.8, 16.62], [-5.39, 7.19, 17.14], [-5.39, 8.99, 18.18], [0.0, 1.84, 19.21], [-5.42, 7.26, 19.85], [3.54, 7.14, 20.84], [-0.31, 1.89, 21.79], [-5.76, 7.33, 22.59], [-6.09, 9.21, 23.35], [-0.73, 2.23, 24.39], [1.78, 3.6, 6.78], [1.78, 5.4, 7.72], [-0.02, 5.4, 8.66], [1.78, 3.6, 9.39], [-0.02, 3.6, 10.36], [-0.01, 5.4, 11.37], [1.8, 3.6, 11.97], [1.8, 5.39, 12.98], [0.0, 5.39, 14.02], [-5.39, 10.79, 14.54], [0.0, 3.6, 15.58], [0.0, 5.39, 16.62], [-5.39, 10.79, 17.14], [1.8, 5.39, 18.18], [0.02, 5.34, 19.17], [-5.33, 10.78, 19.66], [0.06, 3.6, 20.64], [-0.53, 5.31, 21.55], [1.56, 3.74, 22.18], [2.16, 5.31, 23.6], [0.23, 5.81, 23.89], [1.78, 7.2, 6.78], [1.78, 9.0, 7.72], [-0.02, 9.0, 8.66], [1.78, 7.2, 9.39], [-0.02, 7.19, 10.36], [-0.01, 8.99, 11.37], [1.8, 7.19, 11.97], [1.8, 8.99, 12.98], [0.0, 8.99, 14.02], [1.8, 7.19, 14.54], [0.0, 7.19, 15.58], [0.0, 8.99, 16.62], [1.8, 7.19, 17.14], [1.8, 8.99, 18.18], [-0.02, 8.98, 19.21], [1.77, 7.19, 19.71], [-0.03, 7.11, 20.74], [-0.1, 8.89, 21.77], [1.76, 7.04, 22.24], [1.31, 8.73, 23.32], [-0.42, 8.36, 24.47], [-3.71, 7.02, 43.61], [-5.41, 6.82, 42.57], [-4.46, 8.53, 41.71], [-4.78, 5.58, 41.09], [-2.92, 5.44, 40.2], [-6.1, 8.2, 39.28], [-3.58, 6.77, 38.77], [-5.43, 6.87, 37.86], [-4.4, 8.42, 36.93], [-4.76, 5.54, 36.43], [-2.91, 5.43, 35.51], [-6.1, 8.2, 34.58], [-3.58, 6.76, 34.08], [-5.43, 6.87, 33.16], [-4.4, 8.42, 32.24], [-4.76, 5.54, 31.74], [-2.91, 5.43, 30.81], [-6.1, 8.21, 29.91], [-3.55, 6.75, 29.39], [-5.44, 6.86, 28.56], [-4.37, 8.37, 27.63], [-4.88, 5.58, 27.1], [-3.09, 5.54, 26.2], [-5.89, 8.17, 25.24], [1.33, 4.14, 43.61], [-0.37, 3.95, 42.57], [0.58, 5.65, 41.71], [0.25, 2.7, 41.09], [-5.07, 9.75, 40.2], [-1.06, 5.33, 39.28], [1.45, 3.89, 38.77], [-0.4, 4.0, 37.86], [0.63, 5.54, 36.93], [0.27, 2.66, 36.43], [-5.07, 9.75, 35.51], [-1.06, 5.33, 34.58], [1.45, 3.89, 34.08], [-0.4, 4.0, 33.16], [0.63, 5.54, 32.24], [0.27, 2.66, 31.74], [-5.07, 9.75, 30.81], [-1.06, 5.35, 29.86], [1.42, 3.92, 29.39], [-0.43, 4.04, 28.41], [0.65, 5.54, 27.41], [0.32, 2.66, 27.1], [-4.98, 9.68, 26.25], [-1.37, 5.16, 25.34], [-0.83, 8.46, 43.61], [-2.53, 8.26, 42.57], [-1.58, 9.96, 41.71], [-1.91, 7.01, 41.09], [-0.04, 6.88, 40.2], [-3.22, 9.64, 39.28], [-0.7, 8.21, 38.77], [-2.55, 8.31, 37.86], [-1.53, 9.86, 36.93], [-1.89, 6.98, 36.43], [-0.04, 6.87, 35.51], [-3.22, 9.64, 34.58], [-0.7, 8.2, 34.08], [-2.55, 8.31, 33.16], [-1.53, 9.86, 32.24], [-1.89, 6.98, 31.74], [-0.04, 6.87, 30.81], [-3.22, 9.64, 29.89], [-0.67, 8.2, 29.39], [-2.5, 8.3, 28.47], [-1.52, 9.88, 27.55], [-1.88, 7.08, 26.94], [-0.02, 6.78, 25.87], [-3.09, 9.53, 25.17], [-2.99, 12.77, 43.61], [2.5, 5.38, 42.57], [3.45, 7.09, 41.71], [-4.06, 11.33, 41.09], [-2.2, 11.19, 40.2], [1.82, 6.76, 39.28], [-2.86, 12.52, 38.77], [2.48, 5.43, 37.86], [-3.68, 14.17, 36.93], [-4.04, 11.29, 36.43], [-2.19, 11.19, 35.51], [1.81, 6.76, 34.58], [-2.86, 12.52, 34.08], [2.48, 5.43, 33.16], [-3.68, 14.17, 32.24], [-4.04, 11.29, 31.74], [-2.19, 11.19, 30.81], [1.8, 6.78, 29.88], [-2.9, 12.53, 29.44], [2.45, 5.45, 28.48], [-3.67, 14.14, 27.57], [-4.03, 11.24, 27.15], [-2.28, 11.19, 26.16], [1.96, 7.02, 24.99], [-1.55, 2.71, 43.61], [0.35, 9.7, 42.57], [-2.3, 4.21, 41.71], [0.97, 8.45, 41.09], [-0.76, 1.12, 40.2], [-0.34, 11.08, 39.28], [-1.42, 2.45, 38.77], [0.32, 9.75, 37.86], [-2.25, 4.11, 36.93], [0.99, 8.42, 36.43], [-0.76, 1.12, 35.51], [-0.34, 11.08, 34.58], [-1.42, 2.45, 34.08], [0.32, 9.75, 33.16], [-2.25, 4.11, 32.24], [0.99, 8.42, 31.74], [-0.76, 1.12, 30.81], [-0.34, 11.07, 29.89], [-1.4, 2.45, 29.37], [0.35, 9.72, 28.43], [-2.33, 4.14, 27.58], [1.02, 8.42, 26.94], [-0.62, 1.11, 26.17], [-0.65, 11.37, 25.01]], "largest_force_eV_per_A": 0.012}, "notes_on_the_results": {"warnings": ["The joined cell has rearranged, moving an atom of O in ZrO₂ by 2.6 Å, and another search could end elsewhere."]}, "run_times": ["structure search with the learned potential PET-MAD and D3 (246 atoms): 1,077 s on 16 vCPUs (AMD EPYC).", "r²SCAN+rVV10 potentials and edges of a bulk crystal in our DFT code, 2 runs (6 atoms): 4 to 6 s each on 16 vCPUs (AMD EPYC, Intel Xeon).", "HSE06 band edges of a bulk crystal in our DFT code, 2 runs (6 atoms): 5 to 6 s each on 16 vCPUs (AMD EPYC).", "r²SCAN+rVV10 relaxation of a slab in our DFT code, 3 runs (120 to 246 atoms): 103 to 728 s each on 16 vCPUs (AMD EPYC).", "r²SCAN+rVV10 single point of a slab in our DFT code, 3 runs (120 to 246 atoms): 74 to 287 s each on 16 vCPUs (AMD EPYC)."]}